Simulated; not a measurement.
{"formula": "Fr2(HF2)F2", "space_group": "P4/mmm", "property": "band gap", "method": {"name": "HSE06, without phonons or spin–orbit coupling, but for the values that name the coupling", "program": "dft", "known_error": "We have no test on such magnets, and in our tests on 44 magnetic insulators of 3d metals HSE06 missed the measured gap by 0.7 eV on average."}, "notes": ["Whether the gap is direct is judged in the zone of the magnetic cell, which is twice as large as the crystal's primitive cell and folds its bands.", "That is with the moments along c, and is only an estimate, since a magnet's band edges may be other states in the two methods.", "The remaining notes are on the crystal's structure and ground state.", "Nearly all the compounds of Fr from which the hull is built are copies of like elements' compounds, so a missing competing phase is likelier than usual.", "r²SCAN can choose the wrong magnetic order, or give one to a crystal that really has none."], "values": {"band_gap_eV": 4.3, "gap_type": "direct", "least_direct_gap_eV": 4.3, "band_gap_with_spin_orbit_eV": 4.2, "sizes_of_the_largest_moments_within_atomic_spheres_μB": {"F": 0.48}}, "structure": {"cell": {"a": 4.367, "c": 8.246}, "sites": [["Fr", "1a", 0, 0, 0], ["Fr", "1d", 0.5, 0.5, 0.5], ["H", "1b", 0, 0, 0.5], ["F", "2g", 0, 0, 0.3634], ["F", "2h", 0.5, 0.5, 0.1199]], "relaxed_in": "r²SCAN", "starting_structure": "a guess, made by putting other elements into another crystal's structure, with its cell estimated from like compounds, by learned potentials and a fit to DFT's volumes"}, "ground_state": {"method": "r²SCAN", "program": "dft", "energy_above_hull_meV_per_atom": 18, "band_gap_eV": 2.45, "band_gap_with_spin_orbit_eV": 2.35, "magnetic_order": "antiferromagnetic"}, "notes_on_the_results": {"notes": ["The gap with spin–orbit coupling is HSE06's, less the 0.10 eV that the coupling takes from the gap in r²SCAN on this structure.", "The remaining notes are on the crystal's structure and ground state.", "The crystal's relaxation began in space group P2/m with 7 atoms in the primitive cell, and ended within 0.03 Å of the higher symmetry of space group P4/mmm."]}, "run_times": {"this_property": ["HSE06 single point with band energies (14 atoms, 30 k-points, bands at 6 k-points, spin-polarised): 34 s on 32 vCPUs (Intel Xeon)."]}}